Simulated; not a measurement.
{"formula": "Ca2MgIn", "space_group": "Cmcm", "property": "plasma frequency and Fermi velocity", "method": {"name": "r²SCAN", "program": "The DFT code and BoltzTraP2 26.3.1", "known_error": "In our tests on 28 metals, its plasma frequencies missed the measured ones by 13% in the median and were mostly too high, most of all in the magnets Fe and FeSn, at 1.7 and 2.6 times the measured."}, "notes": ["BoltzTraP2 interpolated the bands from 383 irreducible k-points. The sums over the Fermi surface are at 300 K, without spin–orbit coupling. The plasma frequency is Drude's, unscreened. All electrons are taken to have one mean free path λ, which isn't calculated. Correlations that make electrons heavier are left out."], "caution": "The crystal's structure or ground state is in some doubt; see the notes after the results.", "values": {"plasma_frequency_eV": 3.15, "rms_fermi_velocity_1e5_m_per_s": 4.64, "resistivity_times_mean_free_path_1e-16_ohm_m2": 24.7, "lowest_plasma_frequency_eV": 2.66, "highest_plasma_frequency_eV": 3.62, "resistivity_times_mean_free_path_along_best_axis_1e-16_ohm_m2": 19.3, "resistivity_times_mean_free_path_along_worst_axis_1e-16_ohm_m2": 33.5}, "structure": {"cell": {"a": 9.735, "b": 8.263, "c": 5.973}, "sites": [["Ca", "8g", 0.182, 0.3538, 0.25], ["Mg", "4a", 0, 0, 0], ["In", "4c", 0, 0.6937, 0.25]], "relaxed_in": "r²SCAN", "starting_structure": "a guess, made by putting other elements into another crystal's structure, and relaxing or resizing it with learned potentials"}, "ground_state": {"method": "r²SCAN", "program": "dft", "energy_above_hull_meV_per_atom": 1, "magnetic_order": "none"}, "notes_on_the_results": {"notes": ["The plasma frequency is 3.62 eV along a, 3.09 along c and 2.66 along b, with a root mean square of 3.15. On their own k-mesh, these sums have 0.53 states per eV and atom at the Fermi level.", "The resistivity times λ is 19.3 × 10⁻¹⁶ Ω m² along a, 25.1 along c and 33.5 along b, with a harmonic mean of 24.7.", "The remaining notes are on the crystal's structure and ground state.", "Learned potentials relaxed some other structures of this formula and put them higher, and DFT didn't calculate them, so one may still be lower."]}, "run_times": {"this_property": ["r²SCAN single point with band energies (8 atoms, 180 k-points, bands at 63 k-points): 20 s on 4 vCPUs (Intel Xeon).", "r²SCAN single point with band energies, 4 runs (8 atoms, 180 k-points): from 12 s (bands at 320 k-points) to 24 s (bands at 164 k-points) on 16 vCPUs (Intel Xeon), summing to 81 s.", "BoltzTraP2, band interpolation and Boltzmann transport, 3 runs (8 atoms): from 3 s (5 bands, 63 irreducible k-points) to 4 s (6 bands, 383 irreducible k-points) on 4 vCPUs (AMD EPYC), summing to 11 s.", "Together these used 24 vCPU-minutes."]}}